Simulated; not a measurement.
{"formula": "Sr5In2P6", "space_group": "Pbam", "property": "effective masses", "method": {"name": "r²SCAN+rVV10 without spin–orbit coupling or phonons, as the bare bands' conductivity masses, averaged over each edge's carriers at 300 K", "program": "The DFT code and BoltzTraP2 26.3.1"}, "notes": ["A carrier's mass is the harmonic mean over directions.", "The distance to the next band is the least at one k-point, among the states within 0.1 eV of the edge.", "Values are capped at 50 mₑ. A heavier mass is only rough, and the interpolation's noise can make it far too light.", "Coordinates of k are in the reciprocal axes of the conventional cell."], "caution": "Some of these results are doubtful; see the notes after them.", "values": {"electron_mass_mₑ": 0.39, "electron_masses_by_direction_mₑ": {"along c": 0.24, "along b": 0.35, "along a": 1.6}, "electron_density_of_states_mass_mₑ": 0.75, "effective_density_of_conduction_states_at_300_K_per_cm3": 1.6e+19, "conduction_bottom_at": "near k = (0, 0.41, 0)", "distance_to_the_next_conduction_band_eV": 0.0, "hole_mass_mₑ": 0.67, "hole_masses_by_direction_mₑ": {"along c": 0.26, "along b": 1.6, "along a": "over 50"}, "hole_density_of_states_mass_mₑ": 2.4, "effective_density_of_valence_states_at_300_K_per_cm3": 9.1e+19, "valence_top_at": "near k = (0, 0.41, 0)", "distance_to_the_next_valence_band_eV": 0.0}, "structure": {"cell": {"a": 11.792, "b": 13.554, "c": 4.27}, "sites": [["Sr", "2a", 0, 0, 0], ["Sr", "4g", 0.0846, 0.2558, 0], ["Sr", "4g", 0.1776, 0.5131, 0], ["In", "4h", 0.1727, 0.7152, 0.5], ["P", "4g", 0.1617, 0.8202, 0], ["P", "4h", 0.0157, 0.4174, 0.5], ["P", "4h", 0.1546, 0.1015, 0.5]], "relaxed_in": "r²SCAN+rVV10", "starting_structure": "a guess, made by putting other elements into another crystal's structure, and relaxing or resizing it with learned potentials"}, "ground_state": {"method": "r²SCAN+rVV10", "program": "dft", "energy_above_hull_meV_per_atom": 0, "magnetic_order": "none"}, "notes_on_the_results": {"notes": ["Holes, whose edge lies at a point near k = (0, 0.41, 0): 0.26 mₑ along c, 1.57 along b and 74 along a, with a harmonic mean of 0.67. Their density-of-states mass, with all bands and valleys, is 2.36 mₑ. At the edge's own wavevector, the next band lies 0.01 eV lower. Among the states within 0.1 eV of the edge, that vertical distance falls to zero.", "The gap of these bands, 0.58 eV, is well under HSE06's with spin–orbit coupling, 0.99, so a light band's mass is probably too light.", "The remaining notes are on the crystal's structure and ground state.", "At its size, the gap in r²SCAN+rVV10 is typically 20 to 40% too narrow, by our tests, and can be under half the real one."], "on_the_method": {"known_error": "These bands' gap is far from HSE06's, which our tests don't cover, and a light band's mass can then be off by a factor of two or more."}}, "run_times": {"this_property": ["r²SCAN+rVV10 single point with band energies, 7 runs (26 atoms, 40 k-points): from 10 s (bands at 1 k-point) to 69 s (bands at 320 k-points) on 16 vCPUs (AMD EPYC), summing to 4.6 min.", "BoltzTraP2, band interpolation and Boltzmann transport (26 atoms, 5 bands, 474 irreducible k-points): 5 s on 4 vCPUs (AMD EPYC).", "Together these used 73 vCPU-minutes."]}}